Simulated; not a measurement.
{"material": "R3m BaTiO₃(11-20) on R-3m RbNdO₂(10-14)", "family": "junctions of semiconductors and insulators", "design": {"substrate": "RbNdO2", "film": "BaTiO3 R3m", "fit": 1}, "method": "One abrupt interface between two stoichiometric slabs in vacuum, at 0 K, with the film strained to the substrate. The bulk runs that line the slabs up are on that build too, but HSE06's edges are from an earlier one, and keep the places that they have there against the middle of r²SCAN+rVV10's gap. Indices are on the axes of each space group's standard setting. Each crystal was relaxed beforehand in r²SCAN+rVV10 in VASP. The learned potential PET-MAD ranked its faces and endings, and with D3 chose the arrangement, and but for magnetic metals and some other magnets set the film's thinning and inner displacements and each slab's far face, which DFT at first holds as they are. On earlier builds of our DFT code (PAW, 480 eV, dipole correction), r²SCAN+rVV10 first relaxed up to 6 Å on each side of the interface, and the same atoms of each slab alone, for up to three pairs of endings. The reported pair is the one that then had the highest work of separation less the cost of its two cuts, which is the potential's less what the bare slabs gain in DFT. Our DFT code's own optimiser moved every atom of the film, in the joined cell and alone, and the substrate's outer layers in the joined cell. The bare substrate stayed as it was. Band edges are those of the unstrained bulk crystals in HSE06, plus any spin–orbit shift, lined up by the atoms' potentials in each slab's middle, and followed to the interface along any field there. The spin–orbit shifts of RbNdO₂ and BaTiO₃ are from r²SCAN in VASP.", "check_against_measurements": {"summary": "The valence offsets were compared with published measurements on 103 pairs, whatever face was measured, and the conduction offsets on 40, many of them derived from measured gaps. They were 0.91 and 0.93 eV off (root mean square). Half of the valence offsets were within 0.38 eV, but 19 missed by over 1 eV, and the worst by 3.9 eV. Sorted afterwards, those with a face that is said to be made neutral by a partly filled plane, or with a warning of a field, did no better than predicting no change, and those with a gap of over 6 eV were about 1.2 eV off. The work and the dipole are unchecked. About a fifth of the library was added after this comparison: most of its magnets, ordered alloys and semimetals, every crystal of over 24 atoms, and those with Pr, Nd or a noble gas.", "properties": {"valence offset": {"bar": "missed, with a mean error in a change of 0.92 eV, against a bar of 0.35 and 1.76 for predicting no change", "least_change_taken_as_resolved": "0.95 eV"}, "conduction offset": {"bar": "missed, with a mean error in a change of 0.70 eV, against a bar of 0.35 and 1.42 for predicting no change", "least_change_taken_as_resolved": "0.95 eV"}}}, "known_limit": "Our DFT code often warns that a k-mesh, which is shifted off Γ, lacks the crystal's symmetry. For 107 bulk crystals with that warning, the HSE06 gaps were within 0.1 eV of VASP's. Its effect on the slabs is untested.", "warnings": ["In real RbNdO₂, 4f levels can lie inside this gap, which may then be narrower by half an eV or more, and neither code has them.", "Nothing tests how far the two crystals would react in time, or whether this interface could be grown. Other faces, endings or oxygen contents can give very different values."], "caution": "Some of these results are doubtful; see the notes after them.", "substrate": {"formula": "RbNdO2", "space_group": "R-3m", "lattice_lengths_A": [3.634, 3.634, 19.558], "face": "(10-14)", "cells_in_the_ending": 1, "outer_planes_before_relaxing": "RbNdO, O at 0.5 Å, RbNdO at 2.8 Å", "on_the_relaxed_bare_face": "each element's outermost atom lies at a depth of 0.0 Å for Rb, 0.2 Å for O and 0.4 Å for Nd", "hse06_gap_eV": 4.79, "r2scan_rvv10_gap_without_spin_orbit_coupling_eV": 3.85, "spin_orbit_coupling_included": true, "bare_ionisation_energy_eV": 4.71, "bare_electron_affinity_eV": -0.08}, "film": {"formula": "BaTiO3", "space_group": "R3m", "lattice_lengths_A": [5.654, 5.654, 6.944], "face": "(11-20)", "cells_in_the_ending": 1, "outer_planes_before_relaxing": "O, BaTiO at 1.4 Å, O₂ at 2.8 Å (the cut goes through a plane of O₂, and leaves it partly filled, with O)", "on_the_relaxed_bare_face": "each element's outermost atom lies at a depth of 0.0 Å for O, 1.1 Å for Ba and 1.3 Å for Ti", "note": "The lattice lengths are the unstrained crystal's, and the bare levels the strained film's.", "hse06_gap_eV": 3.67, "r2scan_rvv10_gap_without_spin_orbit_coupling_eV": 2.59, "spin_orbit_coupling_included": true, "bare_ionisation_energy_eV": 7.13, "bare_electron_affinity_eV": 3.47}, "fit": "4 cells of BaTiO₃(11-20) on 3 of RbNdO₂(10-14), with [1-10-1] along [20-2-1], in 84.5 Å² and 224 atoms; the film is strained by −3.1% and −3.8% in the plane, and started at +1.9% along its normal", "values": {"valence_offset_eV": -0.96, "conduction_offset_eV": -2.08, "work_of_separation_J_per_m2": 0.68, "shortest_distance_across_A": 2.46, "interface_dipole_eV": 1.47, "alignment": "staggered (type II), with the lower conduction edge in BaTiO₃ and the higher valence edge in RbNdO₂"}, "standard_errors": {}, "definitions": {"valence_offset_eV": "The film's valence edge less the substrate's.", "conduction_offset_eV": "The film's conduction edge less the substrate's.", "work_of_separation_J_per_m2": "The energy to part the interface into two relaxed slabs, with the film still strained.", "shortest_distance_across_A": "The shortest distance between an atom of the substrate and one of the film.", "interface_dipole_eV": "How far joining raises the film's levels against the substrate's, from where a common vacuum level puts them."}, "search": ["the learned potential PET-MAD, with D3's dispersion, relaxed 32 placings, and has a work of separation of 0.69 J/m² for this one", "RbNdO₂ ends, before relaxing and in one cell of its face, in RbNdO, O at 0.5 Å, RbNdO at 2.8 Å", "BaTiO₃ ends, before relaxing and in one cell of its face, in O, BaTiO at 1.4 Å, O₂ at 2.8 Å (the cut goes through a plane of O₂, and leaves it partly filled, with O)", "the potential has no spin, and was given La in place of Nd"], "other_endings": [], "bonding": "shortest distance across 2.46 Å (O–Nd, the film's atom first); contacts within 1.17 times their covalent radii and 0.7 Å of both atoms' shortest: O–Nd 2.4 per nm² at 2.46–2.56 Å, Ba–O 2.4 per nm² at 2.56–2.63 Å, O–Rb 2.4 per nm² at 2.69–2.71 Å, Ti–Rb 1.2 per nm² at 4.07 Å, Ba–Rb 1.2 per nm² at 4.21 Å", "structure": {"cell_A": [[0.0, 7.753, 0.0], [-10.902, 0.0, 0.0], [0.0, 0.0, 51.84]], "symbols": "O Rb Nd O O Rb Nd O O Rb Nd O O Rb Nd O O Rb Nd O O Rb Nd O O Rb Nd O O Rb Nd O O Rb Nd O O Rb Nd O O Rb Nd O O Rb Nd O O Rb Nd O O Rb Nd O O Rb Nd O O Rb Nd O O Rb Nd O O Rb Nd O O Rb Nd O O Rb Nd O O Rb Nd O O Ba Ti O O O Ba Ti O O O Ba Ti O O O Ba Ti O O O Ba Ti O O O Ba Ti O O O Ba Ti O O O Ba Ti O O O Ba Ti O O O Ba Ti O O O Ba Ti O O O Ba Ti O O O Ba Ti O O O Ba Ti O O O Ba Ti O O O Ba Ti O O O Ba Ti O O O Ba Ti O O O Ba Ti O O O Ba Ti O O O Ba Ti O O O Ba Ti O O O Ba Ti O O O Ba Ti O O O Ba Ti O O O Ba Ti O O O Ba Ti O O O Ba Ti O O", "substrate_atoms": 84, "positions_from_the_learned_potential_A": [[-5.45, 7.48, 6.77], [-7.26, 5.16, 6.55], [-7.27, 1.21, 6.9], [-5.45, 2.88, 7.09], [-7.27, 1.46, 9.25], [-5.45, 6.9, 9.53], [-5.45, 3.1, 9.48], [-3.63, 4.66, 9.76], [-5.45, 3.24, 12.0], [-7.27, 0.94, 12.23], [-7.27, 4.82, 12.23], [-5.45, 6.39, 12.47], [-7.27, 4.95, 14.64], [-5.45, 2.64, 14.88], [-5.45, 6.52, 14.88], [-3.63, 0.34, 15.12], [-5.45, 6.65, 17.29], [-7.27, 4.35, 17.53], [-7.27, 0.47, 17.53], [-5.45, 2.04, 17.76], [-7.27, 0.62, 19.97], [-5.43, 6.1, 20.17], [-5.44, 2.2, 20.22], [-3.6, 3.81, 20.48], [-5.49, 2.35, 22.55], [-7.15, 0.17, 23.2], [-3.72, 3.94, 22.97], [-5.46, 5.49, 22.8], [-1.82, 7.48, 6.77], [-3.63, 5.16, 6.55], [-3.64, 1.21, 6.9], [-1.82, 2.88, 7.09], [-3.63, 1.46, 9.25], [-1.81, 6.9, 9.53], [-1.82, 3.1, 9.48], [-0.0, 4.66, 9.76], [-1.82, 3.24, 12.0], [-3.63, 0.94, 12.23], [-3.63, 4.82, 12.23], [-1.82, 6.39, 12.47], [-3.63, 4.95, 14.64], [-1.82, 2.64, 14.88], [-1.82, 6.52, 14.88], [-0.0, 0.34, 15.12], [-1.82, 6.65, 17.29], [-3.63, 4.35, 17.53], [-3.63, 0.47, 17.53], [-1.82, 2.04, 17.76], [-3.61, 0.62, 19.97], [-1.82, 6.11, 20.34], [-1.8, 2.23, 20.3], [-0.0, 3.86, 20.6], [-1.82, 2.38, 22.7], [-3.68, 0.06, 22.93], [-10.89, 3.96, 23.12], [-1.93, 5.38, 23.66], [-9.09, 7.48, 6.77], [-10.9, 5.16, 6.55], [-0.0, 1.21, 6.9], [-9.09, 2.88, 7.09], [-10.9, 1.46, 9.25], [-9.08, 6.9, 9.53], [-9.09, 3.1, 9.48], [-7.27, 4.66, 9.76], [-9.08, 3.24, 12.0], [-10.9, 0.94, 12.23], [-10.9, 4.82, 12.23], [-9.08, 6.39, 12.47], [-10.9, 4.95, 14.64], [-9.08, 2.64, 14.88], [-9.08, 6.52, 14.88], [-7.27, 0.34, 15.12], [-9.08, 6.65, 17.29], [-10.9, 4.35, 17.53], [-10.9, 0.47, 17.53], [-9.08, 2.04, 17.76], [-0.01, 0.6, 19.99], [-9.07, 6.15, 20.37], [-9.11, 2.2, 20.29], [-7.29, 3.83, 20.45], [-9.04, 2.38, 22.63], [-0.02, 0.11, 23.16], [-7.23, 4.01, 22.79], [-8.99, 5.49, 23.33], [-4.37, 7.73, 45.29], [-3.02, 1.92, 44.22], [-5.56, 7.73, 44.0], [-5.9, 1.92, 44.14], [-4.42, 7.73, 42.61], [-7.2, 7.74, 42.69], [-5.74, 1.91, 41.17], [-8.42, 7.71, 41.19], [-3.03, 1.92, 41.22], [-7.12, 7.74, 39.77], [-4.38, 7.74, 39.81], [-3.04, 1.9, 38.3], [-5.79, 7.7, 38.25], [-5.73, 1.92, 38.35], [-4.39, 7.74, 36.89], [-7.1, 7.74, 36.93], [-5.76, 1.9, 35.42], [-8.51, 7.7, 35.37], [-3.0, 1.92, 35.47], [-7.12, 7.74, 34.01], [-4.38, 7.74, 34.05], [-3.04, 1.9, 32.54], [-5.79, 7.7, 32.49], [-5.73, 1.92, 32.59], [-4.42, 7.74, 31.1], [-7.11, 7.73, 31.08], [-5.77, 1.9, 29.67], [-8.43, 7.69, 29.63], [-3.05, 1.91, 29.6], [-7.25, 7.7, 28.15], [-4.47, 7.7, 28.24], [-3.08, 1.89, 26.73], [-5.63, 7.68, 26.88], [-5.97, 1.93, 26.76], [-4.51, 0.04, 25.51], [-9.82, 7.73, 45.29], [-8.47, 1.92, 44.22], [-0.11, 7.73, 44.0], [-0.45, 1.92, 44.14], [-9.87, 7.73, 42.61], [-1.75, 7.74, 42.69], [-0.29, 1.91, 41.17], [-2.97, 7.71, 41.19], [-8.48, 1.92, 41.22], [-1.67, 7.74, 39.77], [-9.83, 7.74, 39.81], [-8.49, 1.9, 38.3], [-0.34, 7.7, 38.25], [-0.28, 1.92, 38.35], [-9.85, 7.74, 36.89], [-1.65, 7.74, 36.93], [-0.31, 1.9, 35.42], [-3.06, 7.7, 35.37], [-8.45, 1.92, 35.47], [-1.67, 7.74, 34.01], [-9.83, 7.74, 34.05], [-8.49, 1.9, 32.54], [-0.34, 7.7, 32.49], [-0.28, 1.92, 32.59], [-9.87, 7.74, 31.13], [-1.68, 7.73, 31.08], [-0.31, 1.91, 29.73], [-2.99, 7.69, 29.63], [-8.49, 1.92, 29.63], [-1.81, 7.65, 28.17], [-9.91, 7.74, 28.34], [-8.55, 1.95, 26.74], [-0.15, 7.72, 26.97], [-0.52, 1.88, 26.91], [-9.88, 0.07, 25.61], [-4.37, 3.86, 45.29], [-3.02, 5.79, 44.22], [-5.56, 3.85, 44.0], [-5.9, 5.8, 44.14], [-4.42, 3.86, 42.61], [-7.2, 3.86, 42.69], [-5.74, 5.78, 41.17], [-8.42, 3.83, 41.19], [-3.03, 5.8, 41.22], [-7.12, 3.86, 39.77], [-4.38, 3.86, 39.81], [-3.04, 5.78, 38.3], [-5.79, 3.82, 38.25], [-5.73, 5.79, 38.35], [-4.39, 3.86, 36.89], [-7.1, 3.86, 36.93], [-5.76, 5.78, 35.42], [-8.51, 3.82, 35.37], [-3.0, 5.79, 35.47], [-7.12, 3.86, 34.01], [-4.38, 3.86, 34.05], [-3.04, 5.78, 32.54], [-5.79, 3.82, 32.49], [-5.73, 5.79, 32.59], [-4.42, 3.83, 31.09], [-7.11, 3.84, 31.08], [-5.77, 5.78, 29.66], [-8.42, 3.86, 29.63], [-3.07, 5.78, 29.72], [-7.22, 3.89, 28.18], [-4.45, 3.86, 28.23], [-2.97, 5.8, 26.13], [-5.61, 3.86, 26.86], [-5.96, 5.77, 26.65], [-4.44, 3.79, 25.47], [-9.82, 3.86, 45.29], [-8.47, 5.79, 44.22], [-0.11, 3.85, 44.0], [-0.45, 5.8, 44.14], [-9.87, 3.86, 42.61], [-1.75, 3.86, 42.69], [-0.29, 5.78, 41.17], [-2.97, 3.83, 41.19], [-8.48, 5.8, 41.22], [-1.67, 3.86, 39.77], [-9.83, 3.86, 39.81], [-8.49, 5.78, 38.3], [-0.34, 3.82, 38.25], [-0.28, 5.79, 38.35], [-9.85, 3.86, 36.89], [-1.65, 3.86, 36.93], [-0.31, 5.78, 35.42], [-3.06, 3.82, 35.37], [-8.45, 5.79, 35.47], [-1.67, 3.86, 34.01], [-9.83, 3.86, 34.05], [-8.49, 5.78, 32.54], [-0.34, 3.82, 32.49], [-0.28, 5.79, 32.59], [-9.88, 3.84, 31.11], [-1.68, 3.84, 31.07], [-0.31, 5.77, 29.7], [-3.01, 3.86, 29.66], [-8.51, 5.79, 29.73], [-1.81, 3.91, 28.15], [-9.88, 3.84, 28.24], [-8.62, 5.71, 26.0], [-0.24, 3.84, 26.97], [-0.38, 5.8, 26.78], [-10.17, 3.7, 25.46]], "relaxed_positions_A": [[-5.45, 7.48, 6.77], [-7.26, 5.16, 6.55], [-7.27, 1.21, 6.9], [-5.45, 2.88, 7.09], [-7.27, 1.46, 9.25], [-5.45, 6.9, 9.53], [-5.45, 3.1, 9.48], [-3.63, 4.66, 9.76], [-5.45, 3.24, 12.0], [-7.27, 0.94, 12.23], [-7.27, 4.82, 12.23], [-5.45, 6.39, 12.47], [-7.27, 4.95, 14.64], [-5.45, 2.64, 14.88], [-5.45, 6.52, 14.88], [-3.63, 0.34, 15.12], [-5.45, 6.65, 17.29], [-7.27, 4.35, 17.53], [-7.27, 0.47, 17.53], [-5.45, 2.04, 17.76], [-7.27, 0.61, 19.93], [-5.43, 6.05, 20.08], [-5.43, 2.14, 20.13], [-3.61, 3.72, 20.45], [-5.52, 2.3, 22.47], [-7.17, 0.1, 22.99], [-3.74, 3.83, 22.83], [-5.46, 5.37, 22.71], [-1.82, 7.48, 6.77], [-3.63, 5.16, 6.55], [-3.64, 1.21, 6.9], [-1.82, 2.88, 7.09], [-3.63, 1.46, 9.25], [-1.81, 6.9, 9.53], [-1.82, 3.1, 9.48], [-0.0, 4.66, 9.76], [-1.82, 3.24, 12.0], [-3.63, 0.94, 12.23], [-3.63, 4.82, 12.23], [-1.82, 6.39, 12.47], [-3.63, 4.95, 14.64], [-1.82, 2.64, 14.88], [-1.82, 6.52, 14.88], [0.0, 0.34, 15.12], [-1.82, 6.65, 17.29], [-3.63, 4.35, 17.53], [-3.63, 0.47, 17.53], [-1.82, 2.04, 17.76], [-3.63, 0.61, 19.92], [-1.82, 6.06, 20.24], [-1.81, 2.18, 20.22], [-0.01, 3.76, 20.54], [-1.82, 2.28, 22.59], [-3.7, -0.02, 22.78], [-10.88, 3.82, 22.94], [-1.91, 5.25, 23.51], [-9.09, 7.48, 6.77], [-10.9, 5.16, 6.55], [-0.0, 1.21, 6.9], [-9.09, 2.88, 7.09], [-10.9, 1.46, 9.25], [-9.08, 6.9, 9.53], [-9.09, 3.1, 9.48], [-7.27, 4.66, 9.76], [-9.08, 3.24, 12.0], [-10.9, 0.94, 12.23], [-10.9, 4.82, 12.23], [-9.08, 6.39, 12.47], [-10.9, 4.95, 14.64], [-9.08, 2.64, 14.88], [-9.08, 6.52, 14.88], [-7.27, 0.34, 15.12], [-9.08, 6.65, 17.29], [-10.9, 4.35, 17.53], [-10.9, 0.47, 17.53], [-9.08, 2.04, 17.76], [-0.01, 0.59, 19.94], [-9.1, 6.09, 20.22], [-9.12, 2.14, 20.18], [-7.29, 3.76, 20.34], [-9.04, 2.31, 22.51], [0.0, 0.02, 22.97], [-7.23, 3.92, 22.56], [-9.01, 5.39, 23.12], [-4.31, 7.64, 45.09], [-2.98, 1.82, 44.04], [-5.51, 7.64, 43.82], [-5.86, 1.82, 43.93], [-4.38, 7.64, 42.4], [-7.16, 7.64, 42.48], [-5.69, 1.82, 40.99], [-8.33, 7.64, 41.02], [-3.01, 1.83, 41.02], [-7.08, 7.64, 39.61], [-4.37, 7.64, 39.54], [-2.95, 1.82, 38.13], [-5.62, 7.64, 38.12], [-5.73, 1.83, 38.13], [-4.37, 7.64, 36.71], [-7.09, 7.64, 36.67], [-5.68, 1.82, 35.25], [-8.35, 7.63, 35.25], [-3.0, 1.83, 35.25], [-7.09, 7.64, 33.83], [-4.36, 7.64, 33.8], [-2.96, 1.82, 32.37], [-5.63, 7.64, 32.36], [-5.72, 1.83, 32.38], [-4.37, 7.65, 30.96], [-7.07, 7.65, 30.9], [-5.69, 1.82, 29.51], [-8.32, 7.61, 29.47], [-2.99, 1.82, 29.43], [-7.18, 7.62, 28.0], [-4.41, 7.63, 28.09], [-3.01, 1.81, 26.56], [-5.56, 7.59, 26.72], [-5.91, 1.84, 26.6], [-4.41, -0.05, 25.37], [-9.76, 7.64, 45.09], [-8.43, 1.82, 44.04], [-0.06, 7.64, 43.82], [-0.41, 1.83, 43.93], [-9.83, 7.64, 42.4], [-1.71, 7.64, 42.48], [-0.24, 1.82, 40.99], [-2.88, 7.64, 41.02], [-8.46, 1.83, 41.02], [-1.63, 7.64, 39.6], [-9.82, 7.64, 39.54], [-8.4, 1.82, 38.14], [-0.17, 7.64, 38.12], [-0.27, 1.83, 38.13], [-9.81, 7.64, 36.71], [-1.64, 7.64, 36.67], [-0.23, 1.82, 35.26], [-2.91, 7.63, 35.25], [-8.44, 1.83, 35.25], [-1.65, 7.64, 33.84], [-9.82, 7.64, 33.81], [-8.4, 1.82, 32.36], [-0.17, 7.64, 32.39], [-0.28, 1.83, 32.4], [-9.82, 7.65, 31.0], [-1.64, 7.64, 30.89], [-0.24, 1.83, 29.58], [-2.89, 7.61, 29.47], [-8.44, 1.83, 29.48], [-1.74, 7.54, 28.0], [-9.85, 7.67, 28.2], [-8.48, 1.86, 26.58], [-0.06, 7.63, 26.82], [-0.46, 1.78, 26.77], [-9.8, -0.01, 25.44], [-4.31, 3.76, 45.09], [-2.98, 5.7, 44.04], [-5.51, 3.76, 43.82], [-5.86, 5.7, 43.93], [-4.38, 3.76, 42.4], [-7.16, 3.76, 42.48], [-5.69, 5.7, 40.99], [-8.33, 3.76, 41.02], [-3.01, 5.7, 41.02], [-7.08, 3.76, 39.6], [-4.37, 3.76, 39.54], [-2.95, 5.7, 38.13], [-5.62, 3.76, 38.13], [-5.73, 5.7, 38.13], [-4.37, 3.76, 36.71], [-7.09, 3.76, 36.67], [-5.68, 5.7, 35.25], [-8.35, 3.76, 35.26], [-3.0, 5.7, 35.26], [-7.09, 3.77, 33.82], [-4.36, 3.77, 33.79], [-2.96, 5.7, 32.37], [-5.63, 3.76, 32.38], [-5.72, 5.7, 32.36], [-4.37, 3.74, 30.94], [-7.08, 3.76, 30.9], [-5.7, 5.69, 29.49], [-8.32, 3.78, 29.47], [-3.03, 5.69, 29.56], [-7.15, 3.8, 28.02], [-4.39, 3.77, 28.06], [-2.88, 5.7, 25.92], [-5.53, 3.78, 26.69], [-5.91, 5.68, 26.49], [-4.35, 3.69, 25.31], [-9.76, 3.76, 45.09], [-8.43, 5.7, 44.04], [-0.05, 3.76, 43.82], [-0.41, 5.7, 43.93], [-9.83, 3.76, 42.4], [-1.71, 3.76, 42.48], [-0.24, 5.7, 40.99], [-2.88, 3.76, 41.02], [-8.46, 5.7, 41.02], [-1.63, 3.76, 39.6], [-9.82, 3.76, 39.54], [-8.4, 5.7, 38.14], [-0.17, 3.76, 38.13], [-0.27, 5.7, 38.13], [-9.81, 3.76, 36.71], [-1.64, 3.76, 36.67], [-0.23, 5.7, 35.26], [-2.9, 3.76, 35.25], [-8.45, 5.7, 35.26], [-1.64, 3.77, 33.83], [-9.81, 3.77, 33.8], [-8.4, 5.7, 32.37], [-0.16, 3.76, 32.4], [-0.28, 5.7, 32.38], [-9.83, 3.75, 30.98], [-1.64, 3.75, 30.89], [-0.23, 5.69, 29.54], [-2.91, 3.78, 29.5], [-8.46, 5.7, 29.57], [-1.74, 3.83, 27.98], [-9.81, 3.74, 28.08], [-8.58, 5.61, 25.64], [-0.16, 3.76, 26.81], [-0.28, 5.71, 26.63], [-10.14, 3.59, 25.28]], "largest_force_eV_per_A": 0.024}, "notes_on_the_results": {"warnings": ["In the slab of BaTiO₃, the elements' potentials have shifted from the bulk's by amounts that differ by 0.25 eV, and their mean places its edges.", "BaTiO₃'s bare levels, and so the dipole, are those of its partly filled plane, and may be far from a real surface's. So may the line-up, where the crystals hardly bond.", "The 4f electrons of Nd are held in the core, as for a trivalent atom. The earlier builds, which ran the first relaxations and any first HSE06 run, had pslibrary's PAW files with an added f projector that was set by agreement with VASP.", "The film is thin, and has vacuum above it, so one under an electrode could keep more polarisation. Where the cell is wide enough, it may have lost its field by splitting into columns that are polarised in opposite directions, in a pattern that depends on the cell and can differ between the joined cell and the film alone. The comparison with measurements had nearly rigid films, and doesn't test a freed one."]}, "run_times": ["structure search with the learned potential PET-MAD and D3 (224 atoms): 586 s on 16 vCPUs (AMD EPYC).", "r²SCAN+rVV10 potentials and edges of a bulk crystal in our DFT code, 2 runs (4 to 5 atoms): 4 to 8 s each on 16 vCPUs (AMD EPYC, Intel Xeon).", "HSE06 band edges of a bulk crystal in our DFT code (4 atoms): 22 s on 16 vCPUs (AMD EPYC).", "HSE06 band edges of a bulk crystal in our DFT code (5 atoms): 6 s on 16 vCPUs (AMD EPYC).", "r²SCAN+rVV10 relaxation of a slab in our DFT code, 3 runs (84 to 224 atoms): 169 to 1,845 s each on 16 vCPUs (Intel Xeon).", "r²SCAN+rVV10 single point of a slab in our DFT code, 3 runs (84 to 224 atoms): 105 to 445 s each on 16 vCPUs (Intel Xeon).", "r²SCAN+rVV10 single point of a slab in our DFT code, 4 runs (140 to 224 atoms): 83 to 282 s each on 16 vCPUs (AMD EPYC).", "r²SCAN+rVV10 single point of a slab in our DFT code (84 atoms): 210 s on 8 vCPUs (Intel Xeon).", "potentials and band edges of a bulk crystal in our DFT code, in r²SCAN+rVV10, 2 runs (4 to 5 atoms): 4 to 12 s each on 16 vCPUs (AMD EPYC, Intel Xeon).", "r²SCAN+rVV10 relaxation of a slab in our DFT code, by its own optimiser, 2 runs (140 to 224 atoms): 224 to 367 s each on 32 vCPUs (Intel Xeon).", "HSE06 band edges of RbNdO₂, at listed points and over the zone, in our DFT code (4 atoms): 10 s on 16 vCPUs (AMD EPYC).", "HSE06 band edges of BaTiO₃, at listed points and over the zone, in our DFT code (5 atoms): 9 s on 16 vCPUs (AMD EPYC)."]}